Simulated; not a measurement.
{"formula": "Ca2AlSn", "space_group": "P2_1/m", "property": "plasma frequency and Fermi velocity", "method": {"name": "r²SCAN", "program": "The DFT code and BoltzTraP2 26.3.1", "known_error": "In our tests on 28 metals, its plasma frequencies missed the measured ones by 13% in the median and were mostly too high, most of all in the magnets Fe and FeSn, at 1.7 and 2.6 times the measured."}, "notes": ["BoltzTraP2 interpolated the bands from 1826 irreducible k-points. The sums over the Fermi surface are at 300 K, without spin–orbit coupling. The plasma frequency is Drude's, unscreened. All electrons are taken to have one mean free path λ, which isn't calculated. Correlations that make electrons heavier are left out."], "values": {"plasma_frequency_eV": 2.57, "rms_fermi_velocity_1e5_m_per_s": 4.42, "resistivity_times_mean_free_path_1e-16_ohm_m2": 35.1, "lowest_plasma_frequency_eV": 1.57, "highest_plasma_frequency_eV": 3.36, "resistivity_times_mean_free_path_along_best_axis_1e-16_ohm_m2": 22.9, "resistivity_times_mean_free_path_along_worst_axis_1e-16_ohm_m2": 70.8}, "structure": {"cell": {"a": 6.204, "b": 4.39, "c": 9.033, "beta": 107.3}, "sites": [["Ca", "2e", 0.211, 0.25, 0.4301], ["Ca", "2e", 0.7082, 0.25, 0.9293], ["Al", "2e", 0.6388, 0.25, 0.2865], ["Sn", "2e", 0.1419, 0.25, 0.7861]], "relaxed_in": "r²SCAN", "starting_structure": "a guess, made by putting other elements into a known structure and scaling its cell"}, "ground_state": {"method": "r²SCAN", "program": "dft", "energy_above_hull_meV_per_atom": 63, "magnetic_order": "none"}, "notes_on_the_results": {"notes": ["The plasma frequency is 3.36 eV at 19° from the normal to the ab plane, 2.46 along b and 1.57 at 19° from a, with a root mean square of 2.57. On their own k-mesh, these sums have 0.38 states per eV and atom at the Fermi level.", "The resistivity times λ is 22.9 × 10⁻¹⁶ Ω m² at 18° from the normal to the ab plane, 36.2 along b and 70.8 at 18° from a, with a harmonic mean of 35.1."]}, "run_times": {"this_property": ["r²SCAN single point with band energies, 7 runs (8 atoms, 200 k-points): from 7 s to 18 s (both of those: bands at 320 k-points) on 16 vCPUs, summing to 88 s.", "BoltzTraP2, band interpolation and Boltzmann transport, 4 runs (8 atoms, 5 bands): from 2 s (95 irreducible k-points) to 12 s (1,826 irreducible k-points) on 4 vCPUs (Intel Xeon), summing to 19 s.", "Together these used 25 vCPU-minutes."]}}